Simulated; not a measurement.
{"title": "Ordered monolayers of R–SO₃H (R = octyl) on bare Ag(111)", "method": "Plane-wave PAW DFT in VASP 6.6.1, at 0 K with no vibrations. rev-vdW-DF2 relaxed the structures, and r²SCAN+rVV10, optB88-vdW and BEEF-vdW are single points on those. The three vdW-DFs use VASP's recommended PAW datasets at 500 eV, and r²SCAN+rVV10 harder ones at 600 eV. The single points have real-space projectors, a dipole correction and on a metal a finer mesh of k-points than the relaxations. Smearing is Gaussian, of 0.15 eV on a metal and otherwise 0.03, and energies are extrapolated to none. At each density, rigid molecules with extended chains were packed from random starts, the learned potential PET-MAD-S with D3 relaxed and varied the best of those, and DFT relaxed the lowest few. The free molecule is the lowest of up to four conformers, with its chain extended.", "known_errors": "This kind of calculation missed our marks against measured monolayers, each of which was compared at its measured density, or else at the one with the lowest energy per molecule. For 33 layers the change of work function was off by 0.5 to 0.6 eV (69 to 87%, by the functional), mostly too negative, which is about as poor as guessing one value. Only 8 of those were measured from a clean face, and there rev-vdW-DF2 was off by 0.4 eV (56%). The tilts of 22 were off by 23° (109%), mostly too large. The thicknesses of 13 were off by 18%, and the densities of 18 by 19%, both mostly too small. The energies are unchecked. A second, harder search of 55 random layers found a packing over 0.1 eV lower for 3 of them, by up to 0.3 eV (16%). It moved their changes of work function, which depend strongly on the packing, by about 0.14 eV (12%) on average, and by up to 1.6 eV. Finer k-points moved 16 layers' energies by at most 0.02 eV (0.3% on average). The layer is a perfect crystal with at most three molecules in its cell, on a flat face. So small a cell can space the heads unevenly, which overstates a layer's crowding. A real layer has disordered chains, domains and pinholes, and may rebuild the face, as thiolates do on Cu, Ag and Au by binding adatoms. The search started from the stated form of the head, with acidic protons free to move, so another form may be lower. No barrier to forming the layer, or to its falling apart, was calculated. The energies leave out the entropy that a gas loses on binding, and any solvent, so they don't by themselves say which density forms. ", "face": {"name": "bare Ag(111)", "made": "The slab was cut from the bulk crystal, with 4 atomic layers. The lowest 2 are held at the bulk's places. It keeps the lattice constants of r²SCAN+rVV10, and was relaxed again in each layer's own cell."}, "molecule": {"formula": "C₈H₁₈O₃S", "smiles": "OS(=O)(=O)CCCCCCCC", "R": "octyl"}, "equation": "R–SO₃H → RSO₃* + ½ H₂", "notation": "* marks what is on the face, and a negative energy is downhill from the clean face and the gas. A tilt is from the face's normal, and the thickness runs from the clean face's highest atom to each molecule's highest, both other than H, and is averaged over the cell's molecules. The change of work function is that of the vacuum level over the face, against that under the slab.", "layers": [{"molecules_per_nm²": 4.63, "area_per_molecule_Å²": 21.6, "molecules_in_the_cell": 1, "k_points": "10×10", "energy_of_the_equation_per_molecule_eV": {"rev-vdW-DF2": -1.39, "r²SCAN+rVV10": -1.74, "optB88-vdW": -1.83, "BEEF-vdW": -0.99}, "energy_per_area_in_rev-vdW-DF2_eV_per_nm²": -6.5, "change_of_work_function_eV": {"rev-vdW-DF2": -1.07, "r²SCAN+rVV10": -1.0, "optB88-vdW": -1.08, "BEEF-vdW": -0.82}, "work_function_of_the_clean_slab_eV": {"rev-vdW-DF2": 4.77, "r²SCAN+rVV10": 4.53, "optB88-vdW": 4.8, "BEEF-vdW": 4.65}, "tilt_of_each_tail_degrees": [38], "thickness_Å": 11.2, "gauche_bonds_within_the_cell's_tails": 0, "each_molecule's_bonds_to_the_face_Å": ["O–Ag 2.24, O–Ag 2.30, O–Ag 2.41"], "packings_relaxed_with_the_potential": 67, "DFT's_other_packings_above_it_eV_per_molecule": [0.0, 0.11]}, {"molecules_per_nm²": 3.97, "area_per_molecule_Å²": 25.2, "molecules_in_the_cell": 2, "k_points": "4×9", "energy_of_the_equation_per_molecule_eV": {"rev-vdW-DF2": -1.38, "r²SCAN+rVV10": -1.69, "optB88-vdW": -1.79, "BEEF-vdW": -1.09}, "energy_per_area_in_rev-vdW-DF2_eV_per_nm²": -5.5, "change_of_work_function_eV": {"rev-vdW-DF2": -1.04, "r²SCAN+rVV10": -0.99, "optB88-vdW": -0.99, "BEEF-vdW": -0.81}, "work_function_of_the_clean_slab_eV": {"rev-vdW-DF2": 4.8, "r²SCAN+rVV10": 4.55, "optB88-vdW": 4.81, "BEEF-vdW": 4.67}, "tilt_of_each_tail_degrees": [48, 42], "thickness_Å": 10.5, "gauche_bonds_within_the_cell's_tails": 0, "each_molecule's_bonds_to_the_face_Å": ["O–Ag 2.24, O–Ag 2.33, O–Ag 2.41", "O–Ag 2.31, O–Ag 2.33, O–Ag 2.37"], "packings_relaxed_with_the_potential": 80, "DFT's_other_packings_above_it_eV_per_molecule": [0.07, 0.12]}, {"molecules_per_nm²": 3.47, "area_per_molecule_Å²": 28.8, "molecules_in_the_cell": 1, "k_points": "7×8", "energy_of_the_equation_per_molecule_eV": {"rev-vdW-DF2": -1.33, "r²SCAN+rVV10": -1.63, "optB88-vdW": -1.72, "BEEF-vdW": -1.02}, "energy_per_area_in_rev-vdW-DF2_eV_per_nm²": -4.6, "change_of_work_function_eV": {"rev-vdW-DF2": -0.83, "r²SCAN+rVV10": -0.79, "optB88-vdW": -0.85, "BEEF-vdW": -0.62}, "work_function_of_the_clean_slab_eV": {"rev-vdW-DF2": 4.81, "r²SCAN+rVV10": 4.56, "optB88-vdW": 4.82, "BEEF-vdW": 4.68}, "tilt_of_each_tail_degrees": [53], "thickness_Å": 9.4, "gauche_bonds_within_the_cell's_tails": 0, "each_molecule's_bonds_to_the_face_Å": ["O–Ag 2.26, O–Ag 2.31, O–Ag 2.50"], "packings_relaxed_with_the_potential": 78, "DFT's_other_packings_above_it_eV_per_molecule": [0.0, 0.01]}], "between_the_densities": {"molecules_per_nm²_with_the_lowest_energy_per_molecule": {"rev-vdW-DF2": 4.63, "r²SCAN+rVV10": 4.63, "optB88-vdW": 4.63, "BEEF-vdW": 3.97}, "one_density_is_within_0.05_eV_of_the_lowest_in_every_method": true, "energy_of_each_added_molecule_eV": {"from 3.47 to 3.97 per nm²": {"rev-vdW-DF2": -1.7, "r²SCAN+rVV10": -2.1, "optB88-vdW": -2.3, "BEEF-vdW": -1.5}, "from 3.97 to 4.63 per nm²": {"rev-vdW-DF2": -1.5, "r²SCAN+rVV10": -2.0, "optB88-vdW": -2.1, "BEEF-vdW": -0.4}}, "note": "An added molecule's energy is a small difference between two layers, which magnifies their errors several times."}, "structure_of_one_layer": {"molecules_per_nm²": 4.63, "cell_Å": [[-4.324, 2.496, 0.0], [0.0, -4.993, 0.0], [0.0, 0.0, 42.0]], "atoms_Å": ["Ag -1.44 -0.83 1.00 held", "Ag 0.00 -1.66 3.35 held", "Ag -2.88 0.01 5.74", "Ag -1.45 -0.85 8.01", "Ag -2.88 1.66 1.00 held", "Ag -1.44 0.83 3.35 held", "Ag 0.02 -0.00 5.74", "Ag -2.86 1.65 8.14", "Ag 0.00 -3.33 1.00 held", "Ag -2.88 -1.66 3.35 held", "Ag -1.44 -2.51 5.74", "Ag 0.01 -3.31 8.07", "O -4.38 -1.07 10.36", "S -4.44 -2.49 10.77", "O -5.62 -3.20 10.24", "O -3.17 -3.21 10.53", "C -4.74 -2.45 12.53", "C -4.99 -3.83 13.13", "C -5.58 -3.70 14.54", "C -5.90 -5.04 15.20", "C -6.54 -4.88 16.59", "C -6.86 -6.20 17.28", "C -7.51 -6.03 18.65", "C -7.81 -7.36 19.34", "H -3.88 -1.92 12.99", "H -5.63 -1.81 12.61", "H -4.06 -4.41 13.15", "H -5.69 -4.37 12.47", "H -6.51 -3.10 14.49", "H -4.89 -3.13 15.19", "H -4.98 -5.65 15.29", "H -6.59 -5.62 14.55", "H -7.47 -4.28 16.49", "H -5.86 -4.28 17.23", "H -7.53 -6.81 16.63", "H -5.93 -6.80 17.38", "H -6.85 -5.42 19.29", "H -8.44 -5.45 18.54", "H -8.28 -7.21 20.32", "H -8.48 -7.98 18.73", "H -6.88 -7.94 19.50"]}, "run_times": ["rev-vdW-DF2 relaxation of a molecule in VASP, with the learned potential PET-MAD-S choosing the steps, 2 runs (30 atoms): 287 to 395 s each on 32 vCPUs (AMD EPYC).", "single points of a molecule in VASP, in rev-vdW-DF2, optB88-vdW, BEEF-vdW (30 atoms): 355 s on 32 vCPUs (AMD EPYC).", "single points of a molecule in VASP, in r²SCAN+rVV10 (30 atoms): 346 s on 32 vCPUs (AMD EPYC).", "rev-vdW-DF2 relaxation of a molecule in VASP, with the learned potential PET-MAD-S choosing the steps (2 atoms): 160 s on 8 vCPUs (AMD EPYC).", "single points of a molecule in VASP, in rev-vdW-DF2, optB88-vdW, BEEF-vdW (2 atoms): 206 s on 8 vCPUs (AMD EPYC).", "single points of a molecule in VASP, in r²SCAN+rVV10 (2 atoms): 183 s on 8 vCPUs (AMD EPYC).", "search over packings with the learned potential PET-MAD-S and D3, 2 runs (41 to 45 atoms): 151 to 195 s each on 16 vCPUs (AMD EPYC).", "rev-vdW-DF2 relaxation in VASP, with the learned potential PET-MAD-S choosing the steps, 14 runs (12 to 45 atoms): 388 to 2,210 s each on 16 vCPUs (AMD EPYC, Intel Xeon).", "single points in VASP, in rev-vdW-DF2, optB88-vdW, BEEF-vdW, 8 runs (12 to 45 atoms): 939 to 2,211 s each on 16 vCPUs (AMD EPYC, Intel Xeon).", "single points in VASP, in r²SCAN+rVV10, 6 runs (12 to 86 atoms): 882 to 5,798 s each on 32 vCPUs (AMD EPYC, Intel Xeon).", "single points in VASP, in rev-vdW-DF2, with spin, 2 runs (41 to 45 atoms): 549 to 699 s each on 16 vCPUs (AMD EPYC, Intel Xeon).", "search over packings with the learned potential PET-MAD-S and D3 (86 atoms): 351 s on 32 vCPUs (Intel Xeon).", "rev-vdW-DF2 relaxation in VASP, with the learned potential PET-MAD-S choosing the steps, 4 runs (86 atoms): 1,611 to 5,122 s each on 32 vCPUs (AMD EPYC, Intel Xeon).", "single points in VASP, in rev-vdW-DF2, optB88-vdW, BEEF-vdW, 2 runs (86 atoms): 2,858 to 3,054 s each on 32 vCPUs (AMD EPYC).", "single points in VASP, in rev-vdW-DF2, with spin (86 atoms): 898 s on 32 vCPUs (AMD EPYC)."]}